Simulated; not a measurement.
{"series": "Wet etching by H₃O⁺ (hydrolysis), with 3 further water molecules: Si–OSiH₃, with OH or NH₂ on the centre", "what_changes": "the number of NH₂ groups on the centre", "about": "These values are gathered from the members' own records, and the series may have further members that aren't given here. A pair of members is compared in the methods that have both. The methods disagree on it if two put it in opposite orders, each by more than any stated margin, and it's otherwise too close to tell if one is within that margin. Signs are counted likewise. A percentage is null where the mean size is within the margin. Agreement between methods doesn't show that they're right.", "quantities": [{"quantity": "the free-energy barrier at 25 °C, in kJ/mol, as the largest rise from the separate reactants, their complex or an intermediate", "methods_and_checks": ["Each cluster is a free molecule, whose name gives the bond that breaks after a dash, or as atoms 1 and 2 of its SMILES, and one step's rate isn't a film's etch rate. The functionals' values are def2-TZVPD single points by PySCF 2.15.1, in SMD water unless another continuum is named, on B3LYP-D4's structures, which a learned potential proposed, and with B3LYP-D4's vibrations. Any CCSD(T) is Psi4 1.11's DLPNO, with MP2's correction to the basis limit and ωB97M-V's solvation. The separate reactants are the cluster alone, and the etchant with its waters, each at 1 mol/L but for water, which is pure. Every method's barrier is along the path whose top is the lowest found by ωB97M-V, though it may start from a minimum beside that path, and every method's highest free energy is on that same path, which needn't be the lowest by the other methods. These calculations missed their check against measurements. ωB97M-V's barriers are 13 kJ/mol (17%) off on average for molecules in water, and order 49 of 53 clearly different pairs rightly, but its differences are about as far off as the measured ones are large. Against films' etch rates it's 27 kJ/mol (30%) off for Si, Ge and their compounds, and 44 (54%) too low for metals' oxides. It orders only 24 of 35 clear pairs of films rightly, and wrongly makes nitride faster than silica in dilute HF, and Ge slower than Si in H₂O₂.", {"for": ["Si(OH)₃–OSiH₃"], "about": "H₃O⁺ has to stay beside the bond, and one of its own few waters attacks, so its barrier is probably higher than in a bath. "}, "Water's own path also runs in such a bath, so a barrier above water's doesn't mean that this etchant slows the step."]}, {"quantity": "the path's highest free energy above the separate reactants at 25 °C, in kJ/mol", "methods_and_checks": ["Each cluster is a free molecule, whose name gives the bond that breaks after a dash, or as atoms 1 and 2 of its SMILES, and one step's rate isn't a film's etch rate. The functionals' values are def2-TZVPD single points by PySCF 2.15.1, in SMD water unless another continuum is named, on B3LYP-D4's structures, which a learned potential proposed, and with B3LYP-D4's vibrations. Any CCSD(T) is Psi4 1.11's DLPNO, with MP2's correction to the basis limit and ωB97M-V's solvation. The separate reactants are the cluster alone, and the etchant with its waters, each at 1 mol/L but for water, which is pure. Every method's barrier is along the path whose top is the lowest found by ωB97M-V, though it may start from a minimum beside that path, and every method's highest free energy is on that same path, which needn't be the lowest by the other methods. These calculations missed their check against measurements. ωB97M-V's barriers are 13 kJ/mol (17%) off on average for molecules in water, and order 49 of 53 clearly different pairs rightly, but its differences are about as far off as the measured ones are large. Against films' etch rates it's 27 kJ/mol (30%) off for Si, Ge and their compounds, and 44 (54%) too low for metals' oxides. It orders only 24 of 35 clear pairs of films rightly, and wrongly makes nitride faster than silica in dilute HF, and Ge slower than Si in H₂O₂.", {"for": ["Si(OH)₃–OSiH₃"], "about": "H₃O⁺ has to stay beside the bond, and one of its own few waters attacks, so its barrier is probably higher than in a bath. "}, "Water's own path also runs in such a bath, so a barrier above water's doesn't mean that this etchant slows the step."], "members": [{"member": "Si(OH)₃–OSiH₃", "PBE0-D3(BJ)": 86.2, "r²SCAN-D4": 81.3, "LC-ωPBE-D3(BJ)": 86.9, "CCSD(T)": 91.8, "ωB97M-V in C-PCM": 84.5}, {"member": "Si(NH₂)(OH)₂–OSiH₃", "ωB97M-V": 22.6, "PBE0-D3(BJ)": 24.7, "r²SCAN-D4": 20.6, "LC-ωPBE-D3(BJ)": 25.2, "CCSD(T)": 25.8, "ωB97M-V in C-PCM": 15.1}, {"member": "Si(NH₂)₂(OH)–OSiH₃", "ωB97M-V": 4.8, "PBE0-D3(BJ)": 6.1, "r²SCAN-D4": 5.0, "LC-ωPBE-D3(BJ)": 6.3, "CCSD(T)": 8.2, "ωB97M-V in C-PCM": 3.1}, {"member": "Si(NH₂)₃–OSiH₃", "ωB97M-V": 3.0, "PBE0-D3(BJ)": 0.9, "r²SCAN-D4": -0.3, "LC-ωPBE-D3(BJ)": 1.7, "ωB97M-V in C-PCM": 2.6}]}]}